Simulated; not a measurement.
{"film": "amorphous In–Ga–Zn oxide (In:Ga:Zn = 1:3:6)", "defect": "an oxygen vacancy", "series": "Oxygen vacancies in amorphous In–Ga–Zn oxide (In:Ga:Zn = 1:3:6), from site to site", "method": "Plane-wave PAW DFT in our DFT code, at the one k-point (¼, ¼, ¼) and at the film's own fixed lattice. r²SCAN found the structures, with the middle of a smooth cutoff at 330 eV in the searches and then at 540 eV. HSE06, DD-PBE0 and HISS are single points at those structures, at 510 eV. DD-PBE0 has 1/ε∞ = 0.288 of exact exchange, by the film's calculated ε∞, and HISS is a double range-separated hybrid. An even number of electrons was relaxed without spin, and then tested for a lower magnetic state in r²SCAN, but in the hybrids only at saddles with a narrow gap. \"HSE06, relaxed\" is no single point, but has each structure converged again in HSE06. At each charge DFT relaxed starting structures about the site, and for a full shell that stayed there a learned potential proposed more. The lowest form at the site was taken, which needn't be the lowest in the cell. Where hops were searched, it then settled, step by step, into any lower minimum that it reaches with its electrons kept, either over less than 0.2 eV or, if that minimum is no hop away, by a way no higher than its lowest hop. Values are for the settled form unless they say otherwise. A vacancy lies at that O site of the perfect film which is left over when all O are matched to those by the least movement, so it can move while trapped electrons stay on some of the same metals. An ionised one often settles at another site, and its main level then includes that move. Annealing, which wasn't done, would let an ionised one find lower sites and the glass close up further about it, and so raise its levels. A hop moves an O or H by over 1.5 Å to another site, or changes what an H is bonded to. It keeps any trapped electrons at every minimum and saddle on its way, and in r²SCAN has a barrier back of at least 0.15 eV. Its barrier is r²SCAN's highest saddle over the start, with no zero-point energy or correction for images. Where it has several, those within 0.1 eV of that one were tested too, and some lower ones, as where its prefactor is large. Its rate adds the waiting time over any of them that lengthens the wait by a quarter or more in some method. An untested one may still be the slowest. A rate is along that one way, and counts no time in any minimum but the start. A hop's end may fall further. A single hop may be undone, so these aren't the activation energies of diffusion. Climbing-image nudged elastic bands (NEBs) ran towards the likeliest neighbouring minima. A saddle was sought at each hump, and any that converged was relaxed down both sides, until saddles, or NEBs with no hump, joined the two ends, or a few rounds had run. The lowest hops found are given, with each sort of end in turn. Rates are from harmonic transition-state theory with quantum modes and no thermal expansion, times Skodje and Truhlar's tunnelling factor for a parabolic barrier. A prefactor is one saddle's rate divided by exp(−barrier/kT), so it includes the zero-point energy, which the barrier leaves out. Every method's rate has r²SCAN's prefactor, in which any other mode within 15 cm⁻¹ of zero counts as 15. The modes are the whole cell's, at the lower cutoff. Structures and charges are r²SCAN's. In, Ga and Zn count as bonded to O within 2.65, 2.35 and 2.5 Å, and to H within 2.45, 2.2 and 2.25. A bond to O is broken or made if it passes that by 0.15 Å on both sides. Coordinates are in Å from the O, the vacant site, the H or the middle of two H.", "film's_making": "The film is modelled by 8 cubic, periodic and stoichiometric cells of 154 atoms, with no surface and no hydrogen of their own. A learned potential cooled each from a melt, at 10 K/ps from 1,900 to 700 K, at no pressure. r²SCAN relaxed the cells to zero pressure, though a cube keeps a shear stress of about 1 GPa, and aged them: it put a vacancy (neutral, and +2) or a proton at each O, or a hydride beside each metal atom, relaxed, undid that and relaxed again, and kept any form that was over 0.04 eV lower with no O–O or metal–metal bond. A wider search can still find lower ones. A sputtered or ALD film isn't made so, and its structure may differ.", "known_errors": "At 34 sites r²SCAN's search was repeated with twice the effort and another seed. Of their 50 lowest barriers, 37 stayed within 0.05 eV. The rest moved by a median of 24%, and three several-fold, mostly as the defect began in another form. At the full cutoff and with opposite finite differences, 12 hops' r²SCAN prefactors moved by 0.08 of a decade (root mean square; 20%), but the harmonic approximation itself wasn't tested. Converged again in cells eight times as large, in r²SCAN at the lower cutoff, 61 barriers moved by 0.10 eV (root mean square; 12% of their mean), and most where the defect rearranges the film widely. Nine more had saddles whose filled level lay over r²SCAN's conduction edge or within 0.3 eV of it, and at least four of those ionised. Even with their electrons kept at the defect, the nine fell by 25% on average (17% in HSE06 at those structures), and two by over 75%. At the same structures, 31 r²SCAN barriers differed in VASP by 0.05 eV (root mean square; 6%). Against the RPA at the same structures, 36 barriers of defects with H were on average 12% lower in r²SCAN, and 7 to 8% in HSE06 and DD-PBE0, while HISS's scattered by 12%. For 24 of bare vacancies, the root mean square difference was 5% in HSE06 and DD-PBE0, 10% in r²SCAN and 14% in HISS. ", "lab_check": "We found no measured barrier or rate that is known to be this defect's, so these values are unchecked. Models of films' anneals and transistors' drift that were built on like calculations have missed their tests against measurements.", "cell": {"atoms": "In7 Ga21 Zn42 O84", "side_Å": 12.36, "film's_density_g/cm³": 5.44}, "site": "cell 5, site 132 (InGaZn2), an O that was chosen at random, apart from its cell's others", "charges": [{"charge": "+2", "start": {"vacant_O_site_in_the_perfect_film,_which_isn't_the_chosen_one": {"its_metals_(and_how_many_O_each_has)": "Zn at 1.97 Å (4 O), Ga at 2.02 Å (5 O), Zn at 2.10 Å (5 O), In at 2.16 Å (6 O)", "Bader_charge_e": -1.3, "electron's_potential_energy_over_the_mean_at_O_eV": 0.36}}, "search": "12 relaxations at neighbouring places, 23 NEBs and 29 saddles, after pooling with another search in this cell", "hops": [{"hop": "the vacancy moves", "saddles_on_the_way": 2, "film's_change": {"furthest_move": "O by 1.84 Å", "move_over_0.5_Å": "6 O, 2 Zn, 1 Ga and 1 In", "bonds_broken": "2 Ga–O and 4 Zn–O", "bonds_made": "2 In–O, 2 Ga–O and 3 Zn–O"}, "saddle": {"its_unstable_mode_moves_most": "O", "moving_O's_metals": "Ga at 1.85 Å (4 O), Zn at 1.97 Å (4 O), Zn at 2.40 Å (4 O), In at 2.42 Å (6 O)", "atoms_within_3.5_Å_of_the_moving_O_xyz": "O 0.00 0.00 0.00; Ga -1.08 0.73 1.31; Zn -0.86 -0.52 -1.69; Zn 0.74 -1.82 1.39; In 2.05 1.29 -0.04; O 2.08 -0.28 1.49; O -1.56 2.42 0.75; O -2.76 -0.16 -1.25; O -0.33 0.78 3.01; O -0.61 -2.48 -1.87; O -2.72 0.02 1.86; Zn -2.71 1.85 -0.84; O 1.97 1.94 -2.12", "imaginary_wavenumber_cm⁻¹": 95}, "end": {"metals_about_the_emptied_site": "GaZn3"}, "end_over_the_start_eV": {"r²SCAN": 0.4, "HSE06": 0.5, "DD-PBE0": 0.53, "HISS": 0.66, "HSE06, relaxed": 0.5}, "barrier_eV": {"r²SCAN": 0.74, "HSE06": 0.86, "DD-PBE0": 0.91, "HISS": 1.07, "HSE06, relaxed": 0.86}, "barrier's_range_across_methods": {"eV": 0.33, "percent_of_their_mean": 37}, "zero-point_change_eV": -0.07, "rates": {"100 °C": {"prefactor_THz": 100.0, "log10_of_the_rate_per_second": {"r²SCAN": 4.0, "HSE06": 2.4, "DD-PBE0": 1.7, "HISS": -0.4, "HSE06, relaxed": 2.5}, "range_in_decades": 4.4}, "250 °C": {"prefactor_THz": 77.0, "log10_of_the_rate_per_second": {"r²SCAN": 6.8, "HSE06": 5.6, "DD-PBE0": 5.1, "HISS": 3.6, "HSE06, relaxed": 5.6}, "range_in_decades": 3.2}, "400 °C": {"prefactor_THz": 68.0, "log10_of_the_rate_per_second": {"r²SCAN": 8.3, "HSE06": 7.4, "DD-PBE0": 7.0, "HISS": 5.9, "HSE06, relaxed": 7.4}, "range_in_decades": 2.5}}}, {"hop": "the vacancy moves", "saddles_on_the_way": 1, "film's_change": {"furthest_move": "O by 1.94 Å", "move_over_0.5_Å": "2 O and 1 Zn", "bonds_broken": "1 In–O and 1 Zn–O", "bonds_made": "1 In–O and 5 Zn–O"}, "saddle": {"its_unstable_mode_moves_most": "O", "moving_O's_metals": "Zn at 1.89 Å (4 O), In at 2.00 Å (5 O)", "atoms_within_3.5_Å_of_the_moving_O_xyz": "O 0.00 0.00 0.00; Zn -1.25 0.90 -1.10; In 1.12 0.65 1.52; Zn -1.96 -1.79 0.01; O 2.40 -1.67 0.24; O -1.98 -0.82 -2.00; O 0.54 -1.02 2.83; O -2.14 0.86 2.27; Zn 3.07 -0.31 -1.00; O -0.46 2.34 -2.20; Ga -1.38 -0.71 2.89; Zn -0.45 -1.56 -2.86; O -2.98 1.43 -0.56; Zn 1.68 -2.39 1.87", "imaginary_wavenumber_cm⁻¹": 122}, "end": {"metals_about_the_emptied_site": "In2Zn2"}, "end_over_the_start_eV": {"r²SCAN": 0.95, "HSE06": 1.04, "DD-PBE0": 1.09, "HISS": 1.3, "HSE06, relaxed": 1.04}, "barrier_eV": {"r²SCAN": 1.12, "HSE06": 1.21, "DD-PBE0": 1.26, "HISS": 1.48, "HSE06, relaxed": 1.21}, "barrier's_range_across_methods": {"eV": 0.36, "percent_of_their_mean": 29}, "zero-point_change_eV": -0.09, "rates": {"100 °C": {"prefactor_THz": 190.0, "log10_of_the_rate_per_second": {"r²SCAN": -0.8, "HSE06": -2.1, "DD-PBE0": -2.7, "HISS": -5.7, "HSE06, relaxed": -2.1}, "range_in_decades": 4.9}, "250 °C": {"prefactor_THz": 140.0, "log10_of_the_rate_per_second": {"r²SCAN": 3.4, "HSE06": 2.5, "DD-PBE0": 2.0, "HISS": -0.1, "HSE06, relaxed": 2.5}, "range_in_decades": 3.5}, "400 °C": {"prefactor_THz": 120.0, "log10_of_the_rate_per_second": {"r²SCAN": 5.7, "HSE06": 5.0, "DD-PBE0": 4.7, "HISS": 3.0, "HSE06, relaxed": 5.0}, "range_in_decades": 2.7}}}, {"hop": "the vacancy moves", "saddles_on_the_way": 1, "at_the_highest": "a rearrangement on the way", "film's_change": {"furthest_move": "O by 1.52 Å", "move_over_0.5_Å": "3 O, 1 Ga and 1 Zn", "bonds_broken": "1 Ga–O and 2 Zn–O", "bonds_made": "2 In–O, 1 Ga–O and 4 Zn–O"}, "saddle": {"its_unstable_mode_moves_most": "Ga", "moving_O's_metals": "Ga at 1.83 Å (4 O), Zn at 2.16 Å (4 O), In at 2.34 Å (5 O)", "atoms_within_3.5_Å_of_the_moving_O_xyz": "O 0.00 0.00 0.00; Ga 0.17 -1.50 1.04; Zn -1.97 -0.26 -0.86; In 2.33 0.15 -0.22; Ga 0.38 2.36 1.55; O 2.08 -1.72 1.01; O -1.44 0.55 -2.47; O 2.01 1.74 1.21; Zn 0.41 0.11 -2.90; O -0.43 -3.00 0.24; O -0.09 -1.37 2.83; Zn -0.59 -2.72 -1.75; O 2.42 0.07 -2.30; O -0.07 3.36 0.15", "imaginary_wavenumber_cm⁻¹": 127}, "end": {"metals_about_the_emptied_site": "Ga2Zn"}, "end_over_the_start_eV": {"r²SCAN": 0.85, "HSE06": 0.93, "DD-PBE0": 0.94, "HISS": 1.05}, "barrier_eV": {"r²SCAN": 1.2, "HSE06": 1.28, "DD-PBE0": 1.31, "HISS": 1.47, "HSE06, relaxed": 1.28}, "barrier's_range_across_methods": {"eV": 0.28, "percent_of_their_mean": 21}, "zero-point_change_eV": -0.06, "rates": {"100 °C": {"prefactor_THz": 95.0, "log10_of_the_rate_per_second": {"r²SCAN": -2.2, "HSE06": -3.3, "DD-PBE0": -3.8, "HISS": -5.9, "HSE06, relaxed": -3.3}, "range_in_decades": 3.8}, "250 °C": {"prefactor_THz": 79.0, "log10_of_the_rate_per_second": {"r²SCAN": 2.4, "HSE06": 1.5, "DD-PBE0": 1.2, "HISS": -0.3, "HSE06, relaxed": 1.5}, "range_in_decades": 2.7}, "400 °C": {"prefactor_THz": 73.0, "log10_of_the_rate_per_second": {"r²SCAN": 4.9, "HSE06": 4.3, "DD-PBE0": 4.0, "HISS": 2.8, "HSE06, relaxed": 4.3}, "range_in_decades": 2.1}}, "notes": ["At the end, relaxing in HSE06 led to another structure, with a move of 0.5 Å, so that has no value."]}]}, {"charge": "0", "start": {"vacant_O_site_in_the_perfect_film": {"its_metals_(and_how_many_O_each_has)": "Zn at 1.92 Å (4 O), Zn at 1.97 Å (4 O), Ga at 2.03 Å (5 O), In at 2.23 Å (6 O)", "Bader_charge_e": -1.3, "electron's_potential_energy_over_the_mean_at_O_eV": -0.2}, "trapped_electrons": {"of_the_highest_filled_level": "Zn with 3 O has 20% (and gains 0.54 e), Zn with 3 O has 20% (and gains 0.52 e)", "closest_of_those_metals": "Zn–Zn at 2.55 Å, against 3.29 in the perfect film"}}, "search": "13 relaxations at neighbouring places, 15 NEBs and 16 saddles", "ionising": "It can give electrons to the conduction band. In r²SCAN the lowest such way found has its top 0.65 eV over the start. That is only an upper bound, and has no rate, since the band lies well over its true edge at this k-point. That way is lower than any hop that was found at this charge, so in r²SCAN it would probably ionise first.", "hops": [{"hop": "the vacancy moves", "saddles_on_the_way": 1, "film's_change": {"furthest_move": "O by 2.79 Å", "move_over_0.5_Å": "1 O and 1 Zn", "bonds_broken": "1 Ga–O and 2 Zn–O", "bonds_made": "1 Ga–O and 3 Zn–O"}, "saddle": {"its_unstable_mode_moves_most": "O", "moving_O's_metals": "Zn at 2.05 Å (4 O), In at 2.10 Å (5 O), Zn at 2.28 Å (4 O), Zn at 2.47 Å (4 O)", "atoms_within_3.5_Å_of_the_moving_O_xyz": "O 0.00 0.00 0.00; Zn 0.26 1.34 1.53; In -1.18 0.72 -1.58; Zn -0.39 -2.14 -0.66; Zn -1.42 -1.08 1.70; Ga 1.64 1.73 -1.13; O -1.94 2.19 -0.14; O 2.78 -0.49 1.04; O -0.04 -1.69 -2.50; O -1.17 0.65 2.73; O 1.06 -2.04 2.16; O 0.10 2.65 -1.75; Ga 2.29 -2.21 0.62; O 2.06 0.59 -2.53; O 0.48 3.26 1.12; O -3.00 -0.29 -1.77", "imaginary_wavenumber_cm⁻¹": 286}, "end": {"trapped_electrons": {"of_the_highest_filled_level": "Ga with 3 O has 22% (and gains 0.67 e), In with 5 O has 14% (and gains 0.44 e)", "closest_of_those_metals": "Ga–In at 2.72 Å, against 3.09 in the perfect film"}, "metals_about_the_emptied_site": "InGaZn"}, "end_over_the_start_eV": {"r²SCAN": 0.03, "HSE06": 0.02, "DD-PBE0": 0.01, "HISS": 0.0, "HSE06, relaxed": 0.02}, "barrier_eV": {"r²SCAN": 1.39, "HSE06": 1.61, "DD-PBE0": 1.76, "HISS": 2.04, "HSE06, relaxed": 1.62}, "barrier's_range_across_methods": {"eV": 0.66, "percent_of_their_mean": 39}, "zero-point_change_eV": -0.08, "rates": {"100 °C": {"prefactor_THz": 910.0, "log10_of_the_rate_per_second": {"HSE06": -6.8, "DD-PBE0": -8.8, "HISS": -12.7, "HSE06, relaxed": -6.9}, "range_in_decades": 5.8}, "250 °C": {"prefactor_THz": 690.0, "log10_of_the_rate_per_second": {"HSE06": -0.7, "DD-PBE0": -2.1, "HISS": -4.9, "HSE06, relaxed": -0.8}, "range_in_decades": 4.2}, "400 °C": {"prefactor_THz": 620.0, "log10_of_the_rate_per_second": {"HSE06": 2.7, "DD-PBE0": 1.6, "HISS": -0.5, "HSE06, relaxed": 2.7}, "range_in_decades": 3.2}}, "notes": ["At the saddle, in r²SCAN, the highest filled level lies over the conduction edge or within 0.3 eV of it, so in a larger cell the band may take its electrons.", "At the saddle, in DD-PBE0 and HISS, two electrons are unpaired, though the structure was found without spin."]}]}], "note_on_the_runs": "A run of rough relaxations has up to four, with the time of all and the steps of the longest.", "run_times": ["rough r²SCAN relaxations of a search, in our DFT code, 7 runs (153 atoms): 53 to 458 s each on 8 vCPUs (AMD EPYC).", "rough r²SCAN bands, with their saddles and descents, in our DFT code, 38 runs (153 atoms): 130 to 1,540 s each on 8 vCPUs (AMD EPYC, Intel Xeon).", "a rough r²SCAN saddle and its descents, in our DFT code, 2 runs (153 atoms): 247 to 444 s each on 4 vCPUs (AMD EPYC 9755).", "r²SCAN saddle search and single point, in our DFT code, 5 runs (153 atoms): 237 to 368 s each on 8 vCPUs (AMD EPYC, AMD EPYC 9755).", "single points in HSE06, DD-PBE0, HISS, with the search for lower states, in our DFT code, 2 runs (153 atoms): 36 to 43 s each on one H100.", "HSE06 saddle search and single point, in our DFT code (153 atoms): 25 s on one H100.", "r²SCAN relaxation and single point, in our DFT code, 4 runs (153 atoms): 186 to 249 s each on 8 vCPUs (AMD EPYC, AMD EPYC 9755).", "HSE06 relaxation and single point, in our DFT code (153 atoms): 20 s on one H100.", "the whole cell's rough r²SCAN force constants, by finite differences, in our DFT code, 5 runs (153 atoms): 127 to 203 s each on one H200.", "the whole cell's rough r²SCAN force constants, by finite differences, in our DFT code, 2 runs (153 atoms): 136 to 169 s each on one H100.", "single points in HSE06, DD-PBE0, HISS, with the search for lower states, in our DFT code, 6 runs (153 atoms): 34 to 151 s each on one H200.", "HSE06 saddle search and single point, in our DFT code, 3 runs (153 atoms): 21 to 29 s each on one H200.", "HSE06 relaxation and single point, in our DFT code, 3 runs (153 atoms): 19 to 20 s each on one H200.", "single points in r²SCAN, HSE06, DD-PBE0, HISS, with the search for lower states, in our DFT code, 2 runs (153 atoms): 37 to 42 s each on one H100."]}